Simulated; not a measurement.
{"formula": "Cu2MnCr3Se8", "space_group": "R-3m", "property": "Bader charges", "method": {"name": "r²SCAN, with Bader's analysis of the density", "program": "our DFT code", "known_error": "In our tests on over 100 crystals, our DFT code's and VASP's mean charges of an element differed by 0.01 e in the median, and by about 0.3 e at most, in perchlorates, where our DFT code's match a calculation with all the electrons."}, "notes": ["A Bader charge is not an oxidation state: in a salt it's usually smaller, and in an alloy it also counts how the atoms share the space.", "Our own script averages the atoms' charges, and gives any maximum of the density on a bond between two like atoms of a non-metal or metalloid to those atoms.", "Electrons between the atoms, as in an electride, count as an atom's unless the density has a maximum there.", "The remaining notes are on the crystal's structure and ground state.", "Without a U, r²SCAN can turn an insulating sulfide or selenide with moments into a metal, as r²SCAN did GaV₄S₈ in our tests, though most such metals had no gap in HSE06 either.", "r²SCAN can give a metal moments that are too large, or that the real one lacks, and can choose the wrong order."], "structure": {"cell": {"a": 7.331, "c": 18.055}, "sites": [["Cu", "6c", 0, 0, 0.3733], ["Mn", "3a", 0, 0, 0], ["Cr", "9d", 0.5, 0, 0.5], ["Se", "6c", 0, 0, 0.2421], ["Se", "18h", 0.1571, 0.8429, 0.0857]], "relaxed_in": "r²SCAN", "starting_structure": "a guess, made by putting other elements into another crystal's structure, and relaxing or resizing it with learned potentials"}, "values": {"mean_charges_e": {"Cu": 0.5, "Mn": 1.17, "Cr": 1.25, "Se": -0.74}, "mean_basin_volumes_Å3": {"Cu": 14.9, "Mn": 10.7, "Cr": 10.5, "Se": 26.0}}, "ground_state": {"method": "r²SCAN", "program": "our DFT code", "energy_above_hull_meV_per_atom": 0, "magnetic_order": "ferromagnetic"}, "run_times": {"this_property": ["Our DFT code, r²SCAN single point with Bader charges (14 atoms, 7×7×7 k-mesh, spin-polarised): 46 s on 16 vCPUs (AMD EPYC)."]}}